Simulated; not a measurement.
{"material": "P-3m1 PtTe₂(0001) on Fm-3m PbS(100)", "family": "metals on semiconductors and insulators", "design": {"substrate": "PbS", "film": "PtTe2", "fit": 1}, "method": "One abrupt interface between two stoichiometric slabs in vacuum, at 0 K, with the film strained to the substrate. Indices are on the axes of each space group's standard setting. Each crystal was relaxed beforehand in r²SCAN+rVV10 in VASP. The learned potential PET-MAD ranked its faces and endings, and with D3 chose the arrangement, and but for magnetic metals and some other magnets set the film's thinning and inner displacements and each slab's far face, which DFT holds as they are. r²SCAN+rVV10 in our DFT code (PAW, 480 eV, dipole correction) relaxed up to 6 Å on each side of the interface, and the same atoms of each slab alone, for up to three pairs of endings. The values are those of the pair with the highest work of separation less the cost of its two cuts, which is the potential's. Band edges are those of the unstrained bulk crystals in HSE06, plus any spin–orbit shift, lined up by the atoms' potentials in each slab's middle, and followed to the interface along any field there. The spin–orbit shifts of PbS are HSE06's own, on that build. They're how far the whole zone's edges move, against the mean potential, when the coupling is turned on.", "check_against_measurements": {"summary": "The barriers were compared with published measurements on 249 pairs, whatever face was measured and with a pair's two barriers related by its measured gap, and were 0.45 eV off for electrons and 0.53 for holes (root mean square), with the largest misses on wide gaps. Their differences between two substrates under one metal beat predicting none, though for electrons only narrowly without the gaps of over 5 eV, but those between two metals on one substrate didn't: they were 0.44 eV off against 0.38, though 70% of those measured at 0.2 eV or more had the right sign. The works were compared with those of 62 pairs, mostly from liquid drops on ceramics or glass and then raised by 28% (the median by which the solid metals' calculated surface energies exceed their liquids' measured surface tensions), and were 0.76 J/m² too high on average, most of all on nitrides, SiC and diamond, and their differences were worse than predicting none (1.04 against 0.54 J/m²). The dipole is unchecked. Where two metals' barriers were calculated to differ by 0.65 eV or more, the measured difference was typically a third of that, so a ranking of metals is the calculation's, and may not hold in real contacts. The 25 electron barriers that were calculated at 0.6 eV or less, with 1.5 eV or more for holes, were 0.5 eV too low on average. About a fifth of the library was added after this comparison: most of its magnets, ordered alloys and semimetals, every crystal of over 24 atoms, and those with Pr, Nd or a noble gas. Eleven electron barriers with those metals, seven of them Cr's, were then 0.77 eV off, or 0.43 without Cr on BN, which was 2.2 eV too low. Three more were stopped unfinished.", "properties": {"electron barrier": {"bar": "missed, with an error in a change of substrate of 0.63 eV, against a bar of 0.40 and 1.31 for predicting no change", "least_change_taken_as_resolved": "0.65 eV"}, "hole barrier": {"bar": "missed, with an error in a change of substrate of 0.80 eV, against a bar of 0.40 and 1.71 for predicting no change", "least_change_taken_as_resolved": "0.8 eV"}}, "failed": {"a barrier's change between two metals on one substrate": "an error of 0.44 eV, against a bar of 0.40 and 0.38 for predicting no change", "work of separation": "an error in a change of 1.04 J/m², against a bar of 0.45 and 0.54 for predicting no change"}}, "known_limit": "Against measurements of liquid metals on crystals with a gap, this method's works of separation did worse than predicting no change. They are those of ideal, clean faces, and can be many times the measured ones, above all on diamond, SiC and nitrides. Our DFT code often warns that a k-mesh, which is shifted off Γ, lacks the crystal's symmetry. For 107 bulk crystals with that warning, the HSE06 gaps were within 0.1 eV of VASP's. Its effect on the slabs is untested.", "warnings": ["Nothing tests how far the two crystals would react in time, or whether this interface could be grown. Other faces, endings or oxygen contents can give very different values."], "caution": "Some of these results are doubtful; see the notes after them.", "substrate": {"formula": "PbS", "space_group": "Fm-3m", "lattice_lengths_A": [5.944, 5.944, 5.944], "face": "(100)", "cells_in_the_ending": 1, "outer_planes_before_relaxing": "PbS, PbS at 3.0 Å", "on_the_relaxed_bare_face": "each element's outermost atom lies at a depth of 0.0 Å for Pb and 0.0 Å for S", "hse06_gap_eV": 0.3, "r2scan_rvv10_gap_without_spin_orbit_coupling_eV": 0.59, "spin_orbit_coupling_included": true, "bare_ionisation_energy_eV": 4.4, "bare_electron_affinity_eV": 4.1}, "film": {"formula": "PtTe2", "space_group": "P-3m1", "lattice_lengths_A": [4.042, 4.042, 5.304], "face": "(0001)", "cells_in_the_ending": 1, "outer_planes_before_relaxing": "Te, Pt at 1.4 Å, Te at 2.7 Å", "on_the_relaxed_bare_face": "each element's outermost atom lies at a depth of 0.0 Å for Te and 1.3 Å for Pt", "note": "The lattice lengths are the unstrained crystal's, and the bare levels the strained film's.", "bare_work_function_eV": 4.54}, "fit": "6 cells of PtTe₂(0001) on 5 of PbS(100), with [11-20] along [011], in 88.3 Å² and 134 atoms; the film is strained by +4.0% and +0.1% in the plane and −2.7% along its normal", "values": {"electron_barrier_eV": 0.19, "hole_barrier_eV": 0.11, "work_of_separation_J_per_m2": 0.39, "shortest_distance_across_A": 3.46, "interface_dipole_eV": 0.25}, "standard_errors": {"electron_barrier_eV": 0.2, "hole_barrier_eV": 0.2, "interface_dipole_eV": 0.2}, "definitions": {"electron_barrier_eV": "The substrate's conduction edge less the Fermi level.", "hole_barrier_eV": "The Fermi level less the substrate's valence edge.", "work_of_separation_J_per_m2": "The energy to part the interface into two relaxed slabs, with the film still strained.", "shortest_distance_across_A": "The shortest distance between an atom of the substrate and one of the film.", "interface_dipole_eV": "How far joining raises the film's levels against the substrate's, from where a common vacuum level puts them.", "standard_errors": "Rough allowances for tied endings, a field in a slab, charge in r²SCAN's bands or a semimetal's gap on the k-mesh. They aren't statistical, and leave out the method's own error."}, "search": ["the learned potential PET-MAD, with D3's dispersion, relaxed 32 placings, and has a work of separation of 0.40 J/m² for this one", "PbS ends, before relaxing and in one cell of its face, in PbS, PbS at 3.0 Å", "PtTe₂ ends, before relaxing and in one cell of its face, in Te, Pt at 1.4 Å, Te at 2.7 Å"], "other_endings": [], "bonding": "shortest distance across 3.46 Å (Te–Pb, the film's atom first); contacts within 1.17 times their covalent radii and 0.7 Å of both atoms' shortest: none", "structure": {"cell_A": [[4.203, 0.0, 0.0], [0.0, 21.017, 0.0], [0.0, 0.0, 50.4]], "symbols": "Pb S Pb S Pb S Pb S Pb S Pb S Pb S Pb S Pb S Pb S Pb S Pb S Pb S Pb S Pb S Pb S Pb S Pb S Pb S Pb S Pb S Pb S Pb S Pb S Pb S Pb S Pb S Pb S Pb S Pb S Pb S Pb S Pb S Pb S Pb S Pb S Pb S Pb S Pb S Pb S Te Pt Te Te Pt Te Te Pt Te Te Pt Te Te Pt Te Te Pt Te Te Pt Te Te Pt Te Te Pt Te Te Pt Te Te Pt Te Te Pt Te Te Pt Te Te Pt Te Te Pt Te Te Pt Te Te Pt Te Te Pt Te", "substrate_atoms": 80, "positions_from_the_learned_potential_A": [[2.11, 2.1, 6.62], [0.01, 0.01, 6.67], [0.0, 21.01, 9.44], [2.11, 2.1, 9.4], [2.1, 2.1, 12.55], [0.0, 0.0, 12.55], [0.0, 0.0, 15.53], [2.1, 2.1, 15.53], [2.1, 2.1, 18.5], [0.0, 0.0, 18.5], [0.0, 0.0, 21.47], [2.1, 2.1, 21.47], [2.1, 2.1, 24.56], [4.2, 0.0, 24.62], [4.18, 21.01, 27.46], [2.12, 2.13, 27.33], [2.11, 6.31, 6.62], [0.01, 4.21, 6.67], [0.0, 4.2, 9.44], [2.11, 6.3, 9.4], [2.1, 6.3, 12.55], [0.0, 4.2, 12.55], [0.0, 4.2, 15.53], [2.1, 6.3, 15.53], [2.1, 6.3, 18.5], [0.0, 4.2, 18.5], [0.0, 4.2, 21.47], [2.1, 6.3, 21.47], [2.1, 6.3, 24.55], [4.2, 4.2, 24.53], [0.0, 4.2, 27.39], [2.1, 6.31, 27.34], [2.11, 10.51, 6.62], [0.01, 8.41, 6.67], [0.0, 8.4, 9.44], [2.11, 10.51, 9.4], [2.1, 10.51, 12.55], [0.0, 8.41, 12.55], [0.0, 8.41, 15.53], [2.1, 10.51, 15.53], [2.1, 10.51, 18.5], [0.0, 8.41, 18.5], [0.0, 8.41, 21.47], [2.1, 10.51, 21.47], [2.09, 10.5, 24.56], [4.2, 8.4, 24.56], [4.19, 8.4, 27.42], [2.09, 10.51, 27.34], [2.11, 14.71, 6.62], [0.01, 12.62, 6.67], [0.0, 12.61, 9.44], [2.11, 14.71, 9.4], [2.1, 14.71, 12.55], [0.0, 12.61, 12.55], [0.0, 12.61, 15.53], [2.1, 14.71, 15.53], [2.1, 14.71, 18.5], [0.0, 12.61, 18.5], [0.0, 12.61, 21.47], [2.1, 14.71, 21.47], [2.1, 14.71, 24.56], [4.2, 12.61, 24.55], [4.2, 12.59, 27.42], [2.13, 14.7, 27.32], [2.11, 18.92, 6.62], [0.01, 16.82, 6.67], [0.0, 16.81, 9.44], [2.11, 18.91, 9.4], [2.1, 18.91, 12.55], [0.0, 16.81, 12.55], [0.0, 16.81, 15.53], [2.1, 18.91, 15.53], [2.1, 18.91, 18.5], [0.0, 16.81, 18.5], [0.0, 16.81, 21.47], [2.1, 18.91, 21.47], [2.08, 18.91, 24.59], [4.2, 16.82, 24.62], [4.19, 16.8, 27.45], [2.07, 18.92, 27.35], [3.35, 16.67, 43.78], [1.24, 17.81, 42.44], [1.24, 15.46, 41.12], [3.35, 16.56, 38.53], [1.25, 17.72, 37.21], [1.25, 15.37, 35.89], [3.36, 16.45, 33.35], [1.25, 17.61, 32.04], [1.22, 15.27, 30.69], [1.24, 13.16, 43.78], [3.34, 14.31, 42.44], [3.35, 11.96, 41.12], [1.25, 13.06, 38.53], [3.35, 14.21, 37.21], [3.35, 11.86, 35.89], [1.24, 12.96, 33.32], [3.34, 14.11, 32.01], [3.35, 11.77, 30.66], [3.35, 9.66, 43.78], [1.24, 10.81, 42.44], [1.24, 8.45, 41.12], [3.35, 9.56, 38.53], [1.25, 10.71, 37.21], [1.25, 8.36, 35.89], [3.34, 9.45, 33.3], [1.24, 10.61, 31.98], [1.24, 8.26, 30.64], [1.24, 6.16, 43.78], [3.34, 7.3, 42.44], [3.35, 4.95, 41.12], [1.25, 6.05, 38.53], [3.35, 7.21, 37.21], [3.35, 4.86, 35.89], [1.25, 5.95, 33.29], [3.35, 7.1, 31.96], [3.35, 4.72, 30.66], [3.35, 2.66, 43.78], [1.24, 3.8, 42.44], [1.24, 1.45, 41.12], [3.35, 2.55, 38.53], [1.25, 3.71, 37.21], [1.25, 1.36, 35.89], [3.34, 2.45, 33.32], [1.24, 3.58, 31.98], [1.22, 1.19, 30.68], [1.24, 20.17, 43.78], [3.34, 0.3, 42.44], [3.35, 18.96, 41.12], [1.25, 20.07, 38.53], [3.35, 0.2, 37.21], [3.35, 18.87, 35.89], [1.24, 19.96, 33.35], [3.34, 0.08, 32.03], [3.38, 18.73, 30.7]], "relaxed_positions_A": [[2.11, 2.1, 6.62], [0.01, 0.01, 6.67], [0.0, 21.01, 9.44], [2.11, 2.1, 9.4], [2.1, 2.1, 12.55], [0.0, 0.0, 12.55], [0.0, 0.0, 15.53], [2.1, 2.1, 15.53], [2.1, 2.1, 18.5], [0.0, 0.0, 18.5], [0.0, 0.0, 21.47], [2.1, 2.1, 21.47], [2.11, 2.1, 24.53], [4.21, 0.0, 24.62], [4.19, 21.02, 27.42], [2.12, 2.12, 27.32], [2.11, 6.31, 6.62], [0.01, 4.21, 6.67], [0.0, 4.2, 9.44], [2.11, 6.3, 9.4], [2.1, 6.3, 12.55], [0.0, 4.2, 12.55], [0.0, 4.2, 15.53], [2.1, 6.3, 15.53], [2.1, 6.3, 18.5], [0.0, 4.2, 18.5], [0.0, 4.2, 21.47], [2.1, 6.3, 21.47], [2.1, 6.31, 24.53], [4.2, 4.21, 24.54], [0.01, 4.2, 27.36], [2.11, 6.31, 27.34], [2.11, 10.51, 6.62], [0.01, 8.41, 6.67], [0.0, 8.4, 9.44], [2.11, 10.51, 9.4], [2.1, 10.51, 12.55], [0.0, 8.41, 12.55], [0.0, 8.41, 15.53], [2.1, 10.51, 15.53], [2.1, 10.51, 18.5], [0.0, 8.41, 18.5], [0.0, 8.41, 21.47], [2.1, 10.51, 21.47], [2.1, 10.51, 24.54], [4.21, 8.41, 24.57], [4.18, 8.4, 27.39], [2.09, 10.51, 27.33], [2.11, 14.71, 6.62], [0.01, 12.62, 6.67], [0.0, 12.61, 9.44], [2.11, 14.71, 9.4], [2.1, 14.71, 12.55], [0.0, 12.61, 12.55], [0.0, 12.61, 15.53], [2.1, 14.71, 15.53], [2.1, 14.71, 18.5], [0.0, 12.61, 18.5], [0.0, 12.61, 21.47], [2.1, 14.71, 21.47], [2.1, 14.71, 24.54], [4.2, 12.6, 24.56], [4.21, 12.59, 27.38], [2.13, 14.7, 27.3], [2.11, 18.92, 6.62], [0.01, 16.82, 6.67], [0.0, 16.81, 9.44], [2.11, 18.91, 9.4], [2.1, 18.91, 12.55], [0.0, 16.81, 12.55], [0.0, 16.81, 15.53], [2.1, 18.91, 15.53], [2.1, 18.91, 18.5], [0.0, 16.81, 18.5], [0.0, 16.81, 21.47], [2.1, 18.91, 21.47], [2.1, 18.91, 24.56], [4.2, 16.81, 24.63], [4.2, 16.8, 27.43], [2.08, 18.92, 27.33], [3.33, 16.62, 43.7], [1.23, 17.77, 42.36], [1.23, 15.41, 41.04], [3.34, 16.52, 38.45], [1.24, 17.67, 37.13], [1.24, 15.32, 35.81], [3.35, 16.45, 33.35], [1.25, 17.6, 32.05], [1.22, 15.27, 30.68], [1.23, 13.12, 43.7], [3.33, 14.26, 42.36], [3.33, 11.91, 41.04], [1.24, 13.01, 38.45], [3.34, 14.17, 37.13], [3.34, 11.82, 35.81], [1.23, 12.95, 33.32], [3.33, 14.11, 32.02], [3.34, 11.77, 30.66], [3.33, 9.62, 43.7], [1.23, 10.76, 42.36], [1.23, 8.41, 41.04], [3.34, 9.51, 38.45], [1.24, 10.67, 37.13], [1.24, 8.32, 35.81], [3.33, 9.45, 33.31], [1.23, 10.6, 32.0], [1.24, 8.26, 30.65], [1.23, 6.11, 43.7], [3.33, 7.26, 42.36], [3.33, 4.91, 41.04], [1.24, 6.01, 38.45], [3.34, 7.16, 37.13], [3.34, 4.81, 35.81], [1.25, 5.95, 33.3], [3.35, 7.1, 31.98], [3.35, 4.73, 30.66], [3.33, 2.61, 43.7], [1.23, 3.76, 42.36], [1.23, 1.4, 41.04], [3.34, 2.51, 38.45], [1.24, 3.66, 37.13], [1.24, 1.31, 35.81], [3.34, 2.44, 33.32], [1.23, 3.59, 32.0], [1.21, 1.21, 30.68], [1.23, 20.12, 43.7], [3.33, 0.25, 42.36], [3.33, 18.92, 41.04], [1.24, 20.02, 38.45], [3.34, 0.16, 37.13], [3.34, 18.82, 35.81], [1.23, 19.96, 33.35], [3.33, 0.08, 32.04], [3.37, 18.74, 30.7]], "largest_force_eV_per_A": 0.011}, "notes_on_the_results": {"warnings": ["Spin–orbit coupling may close or invert PbS's gap, so its edges may be out by a few tenths of an eV.", "The Fermi level has reached r²SCAN's own valence band, whose carriers hold it back, so the barriers are less sure. The edges are read just behind the relaxed atoms.", "The comparison with measurements had no search of the whole zone, and took every spin–orbit shift from r²SCAN, so it doesn't test how the edges of PbS are found here."]}, "run_times": ["structure search with the learned potential PET-MAD and D3 (134 atoms): 155 s on 16 vCPUs (AMD EPYC).", "r²SCAN+rVV10 potentials and edges of a bulk crystal in our DFT code (2 atoms): 5 s on 16 vCPUs (AMD EPYC).", "HSE06 band edges of a bulk crystal in our DFT code (2 atoms): 8 s on 16 vCPUs (AMD EPYC).", "r²SCAN+rVV10 relaxation of a slab in our DFT code, 3 runs (54 to 134 atoms): 52 to 645 s each on 16 vCPUs (AMD EPYC, Intel Xeon).", "r²SCAN+rVV10 single point of a slab in our DFT code, 3 runs (54 to 134 atoms): 46 to 324 s each on 16 vCPUs (AMD EPYC).", "HSE06 band edges of PbS, at listed points and over the zone, in our DFT code (2 atoms): 9 s on 16 vCPUs (AMD EPYC).", "HSE06 band edges of PbS over the zone, without and with spin–orbit coupling, each started from r²SCAN, in our DFT code (2 atoms): 54 s on 16 vCPUs (Intel Xeon)."]}